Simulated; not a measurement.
{"series": "Adsorption of single atoms on bare C54-TiSi₂(001)", "what_changes": "the element", "about": "These values are gathered from the members' own records, and the series may have further members that aren't given here. A pair of members is compared in the methods that have both. The methods disagree on it if two put it in opposite orders, each by more than any stated margin, and it's otherwise too close to tell if one is within that margin. Signs are counted likewise. A percentage is null where the mean size is within the margin. Agreement between methods doesn't show that they're right.", "quantities": [{"quantity": "adsorption energy, in eV", "methods_and_checks": ["Plane-wave PAW DFT, with one adsorbate in a periodic slab's cell. A learned potential proposed the poses, r²SCAN+rVV10 relaxed the best, and the other functionals took its lowest structure, which they relaxed again on metals and left as it was elsewhere, so another form may be lower in them. Each value is for the lowest structure found in which the adsorbate stays whole, counted from the clean slab and the free adsorbate, and is negative for binding. A member that reacted in every start, or in effect in its lowest structure, is missing. Reactions weren't searched for and no barrier was calculated, so a member with no remark on a lower product may be only metastable too. Members can also differ in their cell, as each one's coverage shows, and unlike surfaces in their slab's thickness and in how fully they're ended."], "members": [{"member": "H", "note": "0.6 per nm²; H bonded to the surface's Ti at 1.99 Å; counted from a metastable form of the clean slab; its class is unchecked against measurements", "r²SCAN+rVV10": -2.59, "rev-vdW-DF2": -2.65, "optB88-vdW": -2.63, "RPBE": -2.38}, {"member": "N", "note": "0.6 per nm²; N bonded to the surface's Si at 1.75 Å; counted from a metastable form of the clean slab; its class is unchecked against measurements; its own record has a doubt", "r²SCAN+rVV10": -6.68, "rev-vdW-DF2": -6.87, "optB88-vdW": -6.85, "RPBE": -6.35}, {"member": "O", "note": "0.6 per nm²; O bonded to the surface's Ti at 1.88 Å; counted from a metastable form of the clean slab; its class is unchecked against measurements", "r²SCAN+rVV10": -6.91, "rev-vdW-DF2": -7.12, "optB88-vdW": -7.21, "RPBE": -6.51}, {"member": "F", "note": "0.6 per nm²; F bonded to the surface's Ti at 1.80 Å; counted from a metastable form of the clean slab; its class is unchecked against measurements", "r²SCAN+rVV10": -5.69, "rev-vdW-DF2": -5.82, "optB88-vdW": -5.81, "RPBE": -5.4}, {"member": "S", "note": "0.6 per nm²; S bonded to the surface's Si at 2.23 Å; counted from a metastable form of the clean slab; its class is unchecked against measurements", "r²SCAN+rVV10": -5.52, "rev-vdW-DF2": -5.41, "optB88-vdW": -5.37, "RPBE": -4.87}, {"member": "Cl", "note": "0.6 per nm²; Cl bonded to the surface's Ti at 2.47 Å, with 3 Si–Ti and 1 Si–Si bonds of the slab opened; counted from another form of the clean slab, 0.41 eV below its first in r²SCAN+rVV10; counted from a metastable form of the clean slab; its class is unchecked against measurements; its own record has a doubt", "r²SCAN+rVV10": -4.22, "rev-vdW-DF2": -4.25, "optB88-vdW": -4.27, "RPBE": -3.74}, {"member": "Br", "note": "0.6 per nm²; Br bonded to the surface's Ti at 2.65 Å, with 2 Si–Ti and 1 Si–Si bonds of the slab opened; counted from another form of the clean slab, 0.41 eV below its first in r²SCAN+rVV10; counted from a metastable form of the clean slab; its class is unchecked against measurements; its own record has a doubt", "r²SCAN+rVV10": -3.92, "vdW-DF2": -3.18, "optB88-vdW": -3.78}], "agreement": {"margin": 0.05, "all methods": {"on_each_member's_sign": {"agree": 7, "disagree": 0}, "on_each_pair's_order": {"agree": 21, "disagree": 0}}, "optB88-vdW against r²SCAN+rVV10": {"on_each_member's_sign": {"agree": 7, "disagree": 0}, "on_each_pair's_order": {"agree": 21, "disagree": 0}, "mean_difference": -0.0557, "mean_absolute_difference_as_percent_of_the_mean_size": 2.7, "mean_absolute_difference_in_changes_between_members_as_percent_of_their_mean_size": 10.3}, "rev-vdW-DF2 against r²SCAN+rVV10": {"on_each_member's_sign": {"agree": 6, "disagree": 0}, "on_each_pair's_order": {"agree": 15, "disagree": 0}, "mean_difference": -0.085, "mean_absolute_difference_as_percent_of_the_mean_size": 2.3, "mean_absolute_difference_in_changes_between_members_as_percent_of_their_mean_size": 7.4}, "RPBE against r²SCAN+rVV10": {"on_each_member's_sign": {"agree": 6, "disagree": 0}, "on_each_pair's_order": {"agree": 15, "disagree": 0}, "mean_difference": 0.393, "mean_absolute_difference_as_percent_of_the_mean_size": 7.5, "mean_absolute_difference_in_changes_between_members_as_percent_of_their_mean_size": 9.7}}}]}